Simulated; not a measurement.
{"formula": "Ra3P2S8", "space_group": "P-3m1", "property": "band gap", "method": {"name": "HSE06, without phonons or spin–orbit coupling, but for the values that name the coupling", "program": "dft", "known_error": "In our tests on 150 semiconductors to which it gave 1 to 4 eV, HSE06 missed the measured gap by 0.3 eV on average, and was up to about 1 eV too narrow in ionic ones."}, "notes": ["The change that spin–orbit coupling makes to the gap is from HSE06 made self-consistent with it.", "The remaining notes are on the crystal's structure and ground state.", "Nearly all the compounds of Ra from which the hull is built are copies of like elements' compounds, so a missing competing phase is likelier than usual."], "structure": {"cell": {"a": 6.723, "c": 8.872}, "sites": [["Ra", "1a", 0, 0, 0], ["Ra", "2d", "1/3", "2/3", 0.3654], ["P", "2d", "1/3", "2/3", 0.7807], ["S", "2d", "1/3", "2/3", 0.0078], ["S", "6i", 0.1706, 0.8294, 0.6928]], "relaxed_in": "r²SCAN+rVV10", "starting_structure": "a guess, made by putting other elements into another crystal's structure, with its cell estimated from like compounds, by learned potentials and a fit to DFT's volumes"}, "values": {"band_gap_eV": 3.12, "gap_type": "direct", "valence_top_at": "A", "conduction_bottom_at": "A", "least_direct_gap_eV": 3.12, "band_gap_with_spin_orbit_eV": 3.12, "least_direct_gap_with_spin_orbit_eV": 3.12}, "ground_state": {"method": "r²SCAN+rVV10", "program": "dft", "energy_above_hull_meV_per_atom": 0, "band_gap_eV": 2.4, "band_gap_with_spin_orbit_eV": 2.4, "magnetic_order": "none"}, "notes_on_the_results": {"notes": ["The valence bands are as high at Γ, to within 0.01 eV."]}, "run_times": {"this_property": ["HSE06 single point with band energies (13 atoms, 36 k-points, bands at 2 k-points): 32 s on 32 vCPUs (Intel Xeon).", "HSE06 single point (13 atoms, 18 k-points): 12 s on 16 vCPUs (AMD EPYC).", "HSE06+SOC single point (13 atoms, 18 k-points): 7.0 min on 32 vCPUs (Intel Xeon).", "Together these used 4.1 vCPU-hours."]}}